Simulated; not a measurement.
{"formula": "Sc2MoC3", "space_group": "Pbam", "property": "orbital make-up of the electronic states", "method": {"name": "r²SCAN, with Löwdin's projections of the states", "program": "our DFT code", "known_error": "In our tests on 61 crystals, our DFT code and VASP agreed within 0.05 eV on a centre and 1 point on a share nine times in ten, but another choice of orbitals often changes a share by 10 to 60% of itself, and typically moves a centre by 0.1 eV, or by 0.3 for an early metal's d and 0.7 for a metal's p."}, "notes": ["Our DFT code projects the states on free atoms' orbitals, made orthogonal by Löwdin's method, and our own script averages over energy, so counts and shares are approximate.", "A shell's centre is the mean energy of the middle 80% of its filled states, over all its element's atoms, and its marks are the means around their 10% and 90% points. Its count includes its share of the bonds, so a formally empty shell has one too.", "Energies are from the Fermi level, and states are counted down to −17 eV. A shell may have gaps between its marks, so its centre is a mean and needn't be a level. Weight in a distant band can pull a mark far out, and the centre too.", "Densities of states are of both spins, and are converged to about 5%, except beside narrow peaks and in dips. Those at the Fermi level are averaged over about 0.1 eV, so beside a steep edge they take in its tail.", "The rest of the states lies in shells that aren't named, such as most elements' outer s, or in no orbital, as between the atoms. Most metals' empty p shells aren't projected on, so their neighbours' counts and shares take in part of that weight.", "The d shell of Sc is wide enough to take in part of the neighbours' states, so its weight in the filled states and at the Fermi level can be too high."], "structure": {"cell": {"a": 5.921, "b": 14.516, "c": 3.343}, "sites": [["Sc", "2a", 0, 0, 0], ["Sc", "2d", 0, 0.5, 0.5], ["Sc", "4g", 0.1279, 0.3179, 0], ["Mo", "4h", 0.1945, 0.1532, 0.5], ["C", "4g", 0.1732, 0.5881, 0], ["C", "4h", 0.1204, 0.7803, 0.5], ["C", "4h", 0.1496, 0.8843, 0.5]], "relaxed_in": "r²SCAN", "starting_structure": "a guess, made by putting other elements into another crystal's structure, and relaxing or resizing it with learned potentials"}, "values": {"filled_shells": {"Sc 3d": {"electrons_per_atom": 1.8, "centre_eV": -2.98, "lower_mark_eV": -8.6, "upper_mark_eV": -0.5}, "Mo 4d": {"electrons_per_atom": 5.0, "centre_eV": -3.82, "lower_mark_eV": -8.6, "upper_mark_eV": -0.8}, "C 2p": {"electrons_per_atom": 3.3, "centre_eV": -4.17, "lower_mark_eV": -7.5, "upper_mark_eV": -1.8}}, "states_at_the_fermi_level_per_eV_per_atom": 0.35, "mean_states_per_eV_per_atom_in_ranges_from_the_fermi_level": {"−1.5 to 0 eV": 0.34, "−0.3 to 0 eV": 0.28, "0 to 0.3 eV": 0.42, "0 to 1.5 eV": 0.37}, "shares_at_the_fermi_level_percent": {"Sc 3d": 41, "Mo 4d": 35, "C 2p": 19, "the rest": 4}, "states_at_the_fermi_level_per_eV_per_atom_of_its_element": {"Sc 3d": 0.43, "Mo 4d": 0.75, "C 2p": 0.14}}, "ground_state": {"method": "r²SCAN", "program": "our DFT code", "energy_above_hull_meV_per_atom": 60, "magnetic_order": "none"}, "notes_on_the_results": {"notes": ["Within 1.5 eV of the Fermi level the density of states, per eV and atom and averaged over about 0.1 eV, is highest (0.49) at −1.45 eV. It stays above half of that from −1.78 to +0.58 eV, which reaches beyond those 1.5 eV. Within 1.5 eV of the Fermi level it is lowest (0.24) at +0.60 eV."]}, "run_times": {"this_property": ["Our DFT code, r²SCAN single point with density of states (24 atoms, 198 k-points, 1,100-point k-mesh for the density of states): 2.2 min on 16 vCPUs (Intel Xeon)."]}}